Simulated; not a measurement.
{"material": "P4/mmm FeNi(101) on P2₁/c As₂Se₃(010)", "family": "metals on semiconductors and insulators", "design": {"substrate": "As2Se3", "film": "FeNi", "fit": 1}, "method": "One abrupt interface between two stoichiometric slabs in vacuum, at 0 K, with the film strained to the substrate. Indices are on the axes of each space group's standard setting. Each crystal was relaxed beforehand in r²SCAN+rVV10 in VASP. The learned potential PET-MAD ranked its faces and endings, and with D3 chose the arrangement, and but for magnetic metals and some other magnets set the film's thinning and inner displacements and each slab's far face, which DFT holds as they are. r²SCAN+rVV10 in our DFT code (PAW, 480 eV, dipole correction) relaxed up to 6 Å on each side of the interface, and the same atoms of each slab alone, for up to three pairs of endings. The values are those of the pair with the highest work of separation less the cost of its two cuts, which is the potential's less what the bare slabs gain in DFT. Band edges are those of the unstrained bulk crystals in HSE06, plus any spin–orbit shift from r²SCAN in VASP, lined up by the atoms' potentials in each slab's middle, and followed to the interface along any field there.", "check_against_measurements": {"summary": "The barriers were compared with published measurements on 249 pairs, whatever face was measured and with a pair's two barriers related by its measured gap, and were 0.45 eV off for electrons and 0.53 for holes (root mean square), with the largest misses on wide gaps. Their differences between two substrates under one metal beat predicting none, though for electrons only narrowly without the gaps of over 5 eV, but those between two metals on one substrate didn't: they were 0.44 eV off against 0.38, though 70% of those measured at 0.2 eV or more had the right sign. The works were compared with those of 62 pairs, mostly from liquid drops on ceramics or glass and then raised by 28% (the median by which the solid metals' calculated surface energies exceed their liquids' measured surface tensions), and were 0.76 J/m² too high on average, most of all on nitrides, SiC and diamond, and their differences were worse than predicting none (1.04 against 0.54 J/m²). The dipole is unchecked. Where two metals' barriers were calculated to differ by 0.65 eV or more, the measured difference was typically a third of that, so a ranking of metals is the calculation's, and may not hold in real contacts. The 25 electron barriers that were calculated at 0.6 eV or less, with 1.5 eV or more for holes, were 0.5 eV too low on average. About a fifth of the library was added after this comparison: most of its magnets, ordered alloys and semimetals, every crystal of over 24 atoms, and those with Pr, Nd or a noble gas. Eleven electron barriers with those metals, seven of them Cr's, were then 0.77 eV off, or 0.43 without Cr on BN, which was 2.2 eV too low. Three more were stopped unfinished.", "properties": {"electron barrier": {"bar": "missed, with an error in a change of substrate of 0.63 eV, against a bar of 0.40 and 1.31 for predicting no change", "least_change_taken_as_resolved": "0.65 eV"}, "hole barrier": {"bar": "missed, with an error in a change of substrate of 0.80 eV, against a bar of 0.40 and 1.71 for predicting no change", "least_change_taken_as_resolved": "0.8 eV"}}, "failed": {"a barrier's change between two metals on one substrate": "an error of 0.44 eV, against a bar of 0.40 and 0.38 for predicting no change", "work of separation": "an error in a change of 1.04 J/m², against a bar of 0.45 and 0.54 for predicting no change"}}, "known_limit": "Against measurements of liquid metals on crystals with a gap, this method's works of separation did worse than predicting no change. They are those of ideal, clean faces, and can be many times the measured ones, above all on diamond, SiC and nitrides.", "warnings": ["r²SCAN often makes a magnetic metal's moments too large, as it may FeNi's.", "Nothing tests how far the two crystals would react in time, or whether this interface could be grown. Other faces, endings or oxygen contents can give very different values."], "caution": "Some of these results are doubtful; see the notes after them.", "substrate": {"formula": "As2Se3", "space_group": "P2_1/c", "lattice_lengths_A": [4.306, 9.982, 12.828], "face": "(010)", "cells_in_the_ending": 1, "outer_planes_before_relaxing": "Se₂, As₂Se at 1.0 Å, As₂Se at 2.2 Å, Se₂ at 3.0 Å", "on_the_relaxed_bare_face": "each element's outermost atom lies at a depth of 0.0 Å for Se and 0.8 Å for As", "hse06_gap_eV": 1.96, "r2scan_rvv10_gap_without_spin_orbit_coupling_eV": 1.47, "spin_orbit_coupling_included": true, "bare_ionisation_energy_eV": 5.66, "bare_electron_affinity_eV": 3.69}, "film": {"formula": "FeNi", "space_group": "P4/mmm", "lattice_lengths_A": [2.498, 2.498, 3.536], "face": "(101)", "cells_in_the_ending": 1, "outer_planes_before_relaxing": "FeNi, FeNi at 2.0 Å", "on_the_relaxed_bare_face": "each element's outermost atom lies at a depth of 0.0 Å for Fe and 0.1 Å for Ni", "note": "The lattice lengths are the unstrained crystal's, and the bare levels the strained film's.", "bare_work_function_eV": 5.06}, "fit": "5 cells of FeNi(101) on 1 of As₂Se₃(010), with [10-1] along [100], in 52.2 Å² and 110 atoms; the film is strained by −0.4% and −3.0% in the plane and +1.9% along its normal", "values": {"electron_barrier_eV": 1.45, "hole_barrier_eV": 0.51, "work_of_separation_J_per_m2": 1.68, "shortest_distance_across_A": 2.3, "interface_dipole_eV": -0.08}, "standard_errors": {}, "definitions": {"electron_barrier_eV": "The substrate's conduction edge less the Fermi level.", "hole_barrier_eV": "The Fermi level less the substrate's valence edge.", "work_of_separation_J_per_m2": "The energy to part the interface into two relaxed slabs, with the film still strained.", "shortest_distance_across_A": "The shortest distance between an atom of the substrate and one of the film.", "interface_dipole_eV": "How far joining raises the film's levels against the substrate's, from where a common vacuum level puts them."}, "search": ["the learned potential PET-MAD, with D3's dispersion, relaxed 32 placings, and has a work of separation of 2.50 J/m² for this one", "As₂Se₃ ends, before relaxing and in one cell of its face, in Se₂, As₂Se at 1.0 Å, As₂Se at 2.2 Å, Se₂ at 3.0 Å", "FeNi ends, before relaxing and in one cell of its face, in FeNi, FeNi at 2.0 Å", "FeNi's (101) is (111) on the fcc-like axes that are often used for it", "the potential has no spin, and was given Cr in place of Fe", "in the search, magnetic FeNi kept its bulk's structure throughout"], "other_endings": [], "bonding": "shortest distance across 2.30 Å (Ni–Se, the film's atom first); contacts within 1.17 times their covalent radii and 0.7 Å of both atoms' shortest: Ni–Se 7.7 per nm² at 2.30–2.67 Å, Fe–As 5.7 per nm² at 2.41–2.73 Å, Fe–Se 13.4 per nm² at 2.41–2.55 Å, Ni–As 3.8 per nm² at 2.42–2.48 Å", "magnetism": ["bulk FeNi is ferromagnetic, with 2.9 µB on Fe and 0.7 µB on Ni and 3.5 µB for each formula unit, which came lowest from 10 collinear starts in VASP's r²SCAN before it was relaxed, by 135 meV for each magnetic atom; longer and non-collinear orders weren't tried, and the real crystal's may differ", "in our DFT code's spheres, which differ from VASP's, its magnetic atoms nearest the interface have 2.7 to 2.9 µB on Fe and 0.7 to 0.8 µB on Ni, against 3.1 µB on Fe and 0.8 µB on Ni at the bare face; inside the slab they have 2.9 µB on Fe and 0.7 to 0.8 µB on Ni", "with spins started as in the bulk, the joined cell has 104.8 µB, and its parts 106.3"], "moments_of_the_structures_atoms_bohr_magnetons": [-0.0, -0.0, -0.0, -0.0, 0.0, -0.0, 0.0, 0.0, 0.0, -0.0, -0.0, -0.0, -0.0, 0.0, -0.0, -0.0, 0.0, -0.0, -0.0, 0.0, 0.0, -0.0, 0.0, -0.0, -0.0, -0.0, 0.0, -0.0, 0.0, -0.0, -0.0, 0.0, -0.0, 0.0, 0.0, -0.0, -0.0, -0.0, -0.0, 0.0, 0.0, -0.01, -0.0, 0.0, 0.06, 0.03, -0.01, -0.04, 0.01, 0.01, 3.06, 0.79, 2.92, 0.79, 2.86, 0.74, 2.88, 0.75, 2.91, 0.77, 2.86, 0.73, 3.06, 0.79, 2.92, 0.79, 2.86, 0.75, 2.88, 0.76, 2.92, 0.75, 2.79, 0.76, 3.05, 0.79, 2.91, 0.79, 2.88, 0.74, 2.89, 0.74, 2.9, 0.75, 2.83, 0.7, 3.06, 0.79, 2.92, 0.79, 2.88, 0.75, 2.89, 0.76, 2.89, 0.79, 2.88, 0.74, 3.06, 0.79, 2.91, 0.79, 2.87, 0.74, 2.87, 0.76, 2.87, 0.75, 2.71, 0.67], "structure": {"cell_A": [[4.306, 0.0, 0.0], [-0.109, 12.122, 0.0], [0.0, 0.0, 50.4]], "symbols": "Se Se As As Se Se As As Se Se Se Se As As Se Se As As Se Se Se Se As As Se Se As As Se Se Se Se As As Se Se As As Se Se Se Se As As Se Se As As Se Se Fe Ni Fe Ni Fe Ni Fe Ni Fe Ni Fe Ni Fe Ni Fe Ni Fe Ni Fe Ni Fe Ni Fe Ni Fe Ni Fe Ni Fe Ni Fe Ni Fe Ni Fe Ni Fe Ni Fe Ni Fe Ni Fe Ni Fe Ni Fe Ni Fe Ni Fe Ni Fe Ni Fe Ni Fe Ni Fe Ni", "substrate_atoms": 50, "positions_from_the_learned_potential_A": [[2.31, 10.37, 7.24], [2.38, 4.96, 7.4], [3.85, 12.05, 8.09], [3.94, 3.3, 8.23], [0.33, 7.64, 8.29], [2.53, 1.57, 9.23], [1.75, 9.35, 9.33], [1.75, 6.02, 9.44], [0.17, 11.0, 10.15], [0.22, 4.33, 10.33], [4.12, 7.92, 12.23], [4.18, 1.18, 12.51], [2.62, 6.2, 13.07], [2.61, 2.86, 13.29], [1.81, 10.65, 13.34], [4.01, 4.59, 14.3], [0.4, 8.92, 14.35], [0.52, 0.13, 14.56], [1.97, 7.25, 15.13], [2.02, 1.86, 15.41], [2.17, 10.26, 17.22], [2.23, 4.88, 17.5], [3.68, 11.99, 18.06], [3.8, 3.2, 18.28], [0.18, 7.53, 18.33], [2.39, 1.47, 19.29], [1.59, 9.26, 19.34], [1.58, 5.93, 19.55], [0.02, 10.94, 20.12], [0.07, 4.2, 20.4], [4.12, 7.92, 22.21], [4.18, 1.18, 22.49], [2.62, 6.2, 23.06], [2.61, 2.86, 23.27], [1.81, 10.65, 23.32], [4.01, 4.59, 24.28], [0.4, 8.92, 24.33], [0.52, 0.13, 24.55], [1.97, 7.25, 25.11], [2.02, 1.86, 25.39], [1.59, 10.92, 27.35], [3.52, 3.87, 27.72], [4.12, 11.88, 28.43], [0.8, 2.42, 28.31], [1.4, 8.58, 30.3], [4.27, 2.46, 30.91], [3.94, 10.21, 30.71], [3.98, 6.86, 30.74], [1.79, 0.07, 30.9], [1.73, 4.93, 30.89], [3.72, 3.69, 43.16], [1.55, 4.9, 43.16], [2.28, 3.69, 41.08], [0.12, 4.9, 41.08], [0.85, 3.69, 39.0], [2.99, 4.9, 39.0], [3.72, 3.69, 36.92], [1.56, 4.9, 36.92], [2.29, 3.69, 34.84], [0.12, 4.9, 34.84], [0.85, 3.69, 32.76], [3.0, 4.9, 32.76], [3.74, 1.27, 43.16], [1.57, 2.48, 43.16], [2.3, 1.27, 41.08], [0.14, 2.48, 41.08], [0.87, 1.27, 39.0], [3.01, 2.48, 39.0], [3.74, 1.27, 36.92], [1.58, 2.48, 36.92], [2.31, 1.27, 34.84], [0.15, 2.48, 34.84], [0.88, 1.27, 32.76], [3.02, 2.48, 32.76], [3.65, 10.96, 43.16], [1.6, 0.05, 43.16], [2.22, 10.96, 41.08], [0.16, 0.05, 41.08], [0.78, 10.96, 39.0], [3.04, 0.05, 39.0], [3.66, 10.96, 36.92], [1.6, 0.05, 36.92], [2.22, 10.96, 34.84], [0.17, 0.05, 34.84], [0.79, 10.96, 32.76], [3.04, 0.05, 32.76], [3.67, 8.54, 43.16], [1.51, 9.75, 43.16], [2.24, 8.54, 41.08], [0.08, 9.75, 41.08], [0.81, 8.54, 39.0], [2.95, 9.75, 39.0], [3.68, 8.54, 36.92], [1.51, 9.75, 36.92], [2.24, 8.54, 34.84], [0.08, 9.75, 34.84], [0.81, 8.54, 32.76], [2.95, 9.75, 32.76], [3.69, 6.12, 43.16], [1.53, 7.33, 43.16], [2.26, 6.12, 41.08], [0.1, 7.33, 41.08], [0.83, 6.12, 39.0], [2.97, 7.33, 39.0], [3.7, 6.12, 36.92], [1.54, 7.33, 36.92], [2.27, 6.12, 34.84], [0.1, 7.33, 34.84], [0.83, 6.12, 32.76], [2.97, 7.33, 32.76]], "relaxed_positions_A": [[2.31, 10.37, 7.24], [2.38, 4.96, 7.4], [3.85, 12.05, 8.09], [3.94, 3.3, 8.23], [0.33, 7.64, 8.29], [2.53, 1.57, 9.23], [1.75, 9.35, 9.33], [1.75, 6.02, 9.44], [0.17, 11.0, 10.15], [0.22, 4.33, 10.33], [4.12, 7.92, 12.23], [4.18, 1.18, 12.51], [2.62, 6.2, 13.07], [2.61, 2.86, 13.29], [1.81, 10.65, 13.34], [4.01, 4.59, 14.3], [0.4, 8.92, 14.35], [0.52, 0.13, 14.56], [1.97, 7.25, 15.13], [2.02, 1.86, 15.41], [2.17, 10.26, 17.22], [2.23, 4.88, 17.5], [3.68, 11.99, 18.06], [3.8, 3.2, 18.28], [0.18, 7.53, 18.33], [2.39, 1.47, 19.29], [1.59, 9.26, 19.34], [1.58, 5.93, 19.55], [0.02, 10.94, 20.12], [0.07, 4.2, 20.4], [4.12, 7.92, 22.21], [4.18, 1.18, 22.49], [2.62, 6.2, 23.06], [2.61, 2.86, 23.27], [1.81, 10.65, 23.32], [4.01, 4.59, 24.28], [0.4, 8.92, 24.33], [0.52, 0.13, 24.55], [1.97, 7.25, 25.11], [2.02, 1.86, 25.39], [1.67, 10.84, 27.37], [3.51, 3.78, 27.72], [4.14, 11.89, 28.21], [0.83, 2.43, 28.38], [1.86, 8.87, 30.51], [4.16, 2.59, 30.94], [4.26, 10.57, 30.64], [4.33, 6.96, 30.84], [2.03, 0.25, 30.92], [1.91, 5.13, 30.89], [3.77, 3.76, 43.18], [1.61, 4.97, 43.18], [2.34, 3.76, 41.1], [0.17, 4.97, 41.1], [0.9, 3.76, 39.02], [3.05, 4.97, 39.02], [3.82, 3.77, 36.97], [1.64, 4.99, 36.98], [2.36, 3.8, 34.92], [0.22, 4.99, 34.92], [0.93, 3.8, 32.73], [3.12, 5.03, 32.92], [3.79, 1.33, 43.18], [1.63, 2.55, 43.18], [2.36, 1.33, 41.1], [0.2, 2.55, 41.1], [0.93, 1.33, 39.02], [3.07, 2.55, 39.02], [3.84, 1.35, 36.97], [1.67, 2.56, 36.97], [2.38, 1.35, 34.93], [0.25, 2.58, 34.88], [0.94, 1.41, 32.76], [3.06, 2.59, 32.98], [3.71, 11.03, 43.18], [1.65, 0.12, 43.18], [2.27, 11.03, 41.1], [0.22, 0.12, 41.1], [0.84, 11.03, 39.02], [3.09, 0.12, 39.02], [3.74, 11.04, 36.94], [1.69, 0.13, 36.97], [2.31, 11.04, 34.89], [0.27, 0.15, 34.91], [0.88, 11.08, 32.86], [3.16, 0.15, 32.93], [3.73, 8.61, 43.18], [1.56, 9.82, 43.18], [2.29, 8.61, 41.1], [0.13, 9.82, 41.1], [0.86, 8.61, 39.02], [3.0, 9.82, 39.02], [3.75, 8.62, 36.95], [1.58, 9.83, 36.95], [2.34, 8.64, 34.87], [0.16, 9.84, 34.84], [0.94, 8.61, 32.8], [3.07, 9.83, 32.69], [3.75, 6.18, 43.18], [1.59, 7.4, 43.18], [2.32, 6.18, 41.1], [0.15, 7.4, 41.1], [0.88, 6.18, 39.02], [3.02, 7.4, 39.02], [3.79, 6.2, 36.97], [1.61, 7.42, 36.97], [2.37, 6.22, 34.95], [0.21, 7.42, 34.91], [0.97, 6.22, 32.93], [3.13, 7.43, 32.89]], "largest_force_eV_per_A": 0.063}, "notes_on_the_results": {"warnings": ["The joined cell has rearranged, moving an atom of As in As₂Se₃ by 3.3 Å, and another search could end elsewhere.", "The crystals have begun to react or mix, and the values include that. These atoms have lost at least half of their shortest bonds to their own crystal, and are bonded to the other: 1 Se of As₂Se₃ (from As to Ni)."]}, "run_times": ["structure search with the learned potential PET-MAD and D3 (110 atoms): 278 s on 16 vCPUs (AMD EPYC).", "r²SCAN+rVV10 potentials and edges of a bulk crystal in our DFT code (20 atoms): 7 s on 16 vCPUs (AMD EPYC).", "HSE06 band edges of a bulk crystal in our DFT code (20 atoms): 35 s on 16 vCPUs (AMD EPYC).", "r²SCAN+rVV10 relaxation of a slab in our DFT code, 4 runs (50 to 110 atoms): 70 to 3,723 s each on 16 vCPUs (AMD EPYC, Intel Xeon).", "r²SCAN+rVV10 single point of a slab in our DFT code (110 atoms): 620 s on 60 vCPUs (Intel Xeon).", "r²SCAN+rVV10 single point of a slab in our DFT code, 2 runs (50 to 60 atoms): 67 to 299 s each on 16 vCPUs (AMD EPYC, Intel Xeon)."]}